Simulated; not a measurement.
{"property": "nucleation of a metal on a surface: a small cluster, flat against heaped", "metal": "Re", "atoms": 4, "substrate": "Si(111), with one CH₃ on each top Si atom", "series": ["Re clusters on Si(111), with one CH₃ on each top Si atom, by the number of atoms", "Clusters of 4 atoms on Si(111), with one CH₃ on each top Si atom, by the metal", "Clusters of 4 Re atoms, by the substrate"], "slab": "The slab was cut from the bulk crystal, with 3 bilayers and an H-capped back. The lowest bilayer and its H are held. Its cell has 99 atoms. A cluster on top may be only metastable, and bindings can't be compared between metals here.", "method": "Plane-wave PAW DFT, with a dipole correction, a 2×2 k-mesh and 0.03 eV of Gaussian smearing, from which the energies are extrapolated to none. r²SCAN+rVV10 (cutoff 510 eV) chose the structures. PBEsol (510 eV) and rev-vdW-DF2 (510 eV) relaxed those again wherever they give a value, with no wider search. All are on r²SCAN+rVV10's lattice. HSE06+D3(BJ) (510 eV) gives single points on r²SCAN+rVV10's structures. In the DFT code each final energy had a search for lower electronic states with collinear spins, which doesn't try every magnetic order. There is no spin–orbit, zero-point or thermal term, and no vibrations were calculated. The free atom is in each method's lowest state, which needn't be the real atom's.", "search": "The learned potentials PET-MAD-S v1.6.0 and PET-OMat-S v1.0.0 (with D3) and a third one relaxed 466 random, grown and altered starts, and any that split or came within 4.3 Å of its periodic image was dropped. r²SCAN+rVV10 at 450 eV on a 1×1 k-mesh shifted off Γ began to relax 16 of their low structures, and went on with 6, of which 3 had the full settings. A potential also chose some of the relaxations' steps, but every structure here ends on DFT's own forces (at most 0.06 eV/Å, or 0.08 in the other relaxed methods).", "definitions": "A cluster is heaped if an atom sits on top of others, or stands over 1.2 Å above one and clearly further from the slab, so an upright one counts. Any other is called flat, and can be tilted, puckered or even three-dimensional. Either may be a saddle. One under which a bond of the slab has parted counts apart, as reacted. Reactions, alloying and defects weren't searched for. But for their difference, the energies are of the lower of flat and heaped, and a positive binding is a gain.", "known_errors": "This method missed our own marks against measurements. In r²SCAN+rVV10, dimers' binding on metals had a median error of 47% (0.09 eV; always guessing the measured median gives 34%), too strong in 6 of 14, with the right sign in 10 of 11 changes over 0.1 eV. Lone atoms' binding, nearly all on metals, had a median error of 26% (0.53 eV; always guessing the measured median gives 15%), too strong in 21 of 26, with the right sign in 48 of 62 changes over 0.1 eV. Whether the flat cluster of six is the lower gave the observed wetting in 50 of 59 pairs, and wrongly said 'wets' in 9 and 'does not wet' in 0, while guessing that metals alone are wetted gets 50. No nitride, silica or passivated face was among these. A search of twice the effort from another seed, on 25 random pairs of this sort, ended over 0.1 eV lower for 8 of 129 structures and as much higher for 1 (by at most 1.2 eV, or 11% of that one's binding against free atoms). It found 6 forms that the first hadn't, and missed 3. With a denser mesh (and a metal one layer thicker) or a wider sheet, the binding per atom of 12 clusters of four against free atoms moved by at most 0.09 eV (2%). Heaped less flat moved by at most 0.11 eV (10% of its mean size), but for one case whose new search missed the lowest heap, by 2.0 eV.", "doubts": ["Some of these results are doubtful; see the notes after them."], "energies_eV": {"binding per atom, against lone adatoms": {"PBEsol": 3.99, "rev-vdW-DF2": 3.49}, "binding of the last atom, against a lone adatom": {"PBEsol": 6.05, "rev-vdW-DF2": 5.53}, "energy per atom over the bulk metal": {"PBEsol": 4.72, "rev-vdW-DF2": 4.45}, "binding per atom, against free atoms": {"PBEsol": 4.07, "rev-vdW-DF2": 3.64}, "binding against two clusters, of 2 and 2 atoms": {"PBEsol": 6.31, "rev-vdW-DF2": 5.8}}, "agreement_on_the_sign": {"binding per atom, against lone adatoms": "all 4 methods agree"}, "forms_not_found": {"flat": "Of the flat structures that r²SCAN+rVV10 followed, 9 became heaped."}, "structures_in_r²SCAN+rVV10": {"surface_cell_ang": [[11.53, 0.0], [-5.77, 9.99]], "heaped": {"shape": "three-dimensional", "raised_atoms": 3, "distances_between_neighbours_ang": [2.24, 2.24, 2.25, 2.26, 2.93, 2.98], "each_atom's_nearest_in_the_slab_ang": ["H 3.50", "H 2.14, C 2.51", "H 3.47", "H 3.56"], "heights_over_the_clean_slab's_highest_atom_but_H_ang": [3.84, 2.37, 3.82, 3.81], "largest_move_of_a_slab_atom_but_H_ang": 0.08, "bader_charge_e": 0.03, "atoms'_Hirshfeld_moments_muB": [0.7, -0.7, -0.8, 0.7], "moment_of_the_cell_muB": 0.0, "highest_filled_and_lowest_empty_level_on_the_mesh_from_the_vacuum_eV": [-4.29, -3.4], "binding_within_the_cluster_lifted_off_and_frozen_eV": 12.23, "binding_of_that_frozen_cluster_to_the_slab_eV": 0.84, "distance_to_its_periodic_image_ang": 9.0, "atoms_from_its_middle_ang": ["Re -0.24 -1.48 0.38", "Re -1.07 0.02 -1.09", "Re 1.48 -0.04 0.36", "Re -0.16 1.50 0.35"], "nearest_slab_atoms_ang": ["H -0.67 -0.04 -3.19", "C -1.74 0.07 -3.51", "H -2.15 1.02 -3.15", "H -2.35 -0.77 -3.16", "H -0.09 -2.33 -3.02", "H -0.34 2.61 -3.03", "H 1.58 -0.74 -3.04"]}}, "states_in_HSE06+D3(BJ)": {"heaped": {"moment_of_the_cell_muB": 0.0, "highest_filled_and_lowest_empty_level_on_the_mesh_from_the_vacuum_eV": [-4.48, -3.23]}, "clean slab": {"band_edges_from_the_vacuum_on_a_3x3_mesh_through_Gamma_eV": [-4.23, -2.56]}}, "lone_adatom": {"binding_against_the_free_atom_eV": {"PBEsol": 0.08, "rev-vdW-DF2": 0.14}, "in_r²SCAN+rVV10": {"each_atom's_nearest_in_the_slab_ang": ["H 3.28"], "heights_over_the_clean_slab's_highest_atom_but_H_ang": [3.29], "largest_move_of_a_slab_atom_but_H_ang": 0.01, "bader_charge_e": 0.03, "atoms'_Hirshfeld_moments_muB": [5.0], "moment_of_the_cell_muB": 5.0, "highest_filled_and_lowest_empty_level_on_the_mesh_from_the_vacuum_eV": [-4.12, -2.88]}}, "free_atom's_unpaired_electrons": {"r²SCAN+rVV10": 5.0, "PBEsol": 5.0, "rev-vdW-DF2": 5.0, "HSE06+D3(BJ)": 5.0}, "bulk_metal_cohesive_energy_eV": {"r²SCAN+rVV10": 7.96, "PBEsol": 8.79, "rev-vdW-DF2": 8.08}, "clean_slab_in_r²SCAN+rVV10": {"band_edges_from_the_vacuum_on_a_3x3_mesh_through_Gamma_eV": [-3.96, -2.72]}, "other_runs": "Those of the lone adatom, the clean slab and the other references are in this pair's record of two atoms, and each smaller cluster's in its own.", "notes_on_the_results": {"doubts": ["With 1, 2 and 3 Re a reacted structure lies lower in r²SCAN+rVV10, so the intact ones that the energies use are only metastable."]}, "run_times": ["relaxations with a learned potential, and not DFT, 5 runs (103 atoms): 1 to 27 s each on one shared H100.", "search for a cluster's structures on the learned potential PET-MAD-S v1.6.0 (103 atoms): 942 s on 8 vCPUs (AMD EPYC).", "search for a cluster's structures on the learned potential PET-OMat-S v1.0.0 (103 atoms): 565 s on 8 vCPUs (Intel Xeon).", "r²SCAN+rVV10 points of a first look at a cluster, in the DFT code, 5 runs (103 atoms): 17 to 28 s each on one H100.", "r²SCAN+rVV10 points of a first look at a cluster (first steps chosen on PET-OMat-S v1.0.0, corrected to them), in the DFT code, 8 runs (103 atoms): 23 to 29 s each on one H100.", "r²SCAN+rVV10 points of a first look at a cluster (first steps chosen on PET-MAD-S v1.6.0, corrected to them), in the DFT code, 3 runs (103 atoms): 26 to 50 s each on one H100.", "r²SCAN+rVV10 points that relax a cluster (first steps chosen on PET-OMat-S v1.0.0, corrected to them), in the DFT code, 2 runs (103 atoms): 33 to 35 s each on one H100.", "r²SCAN+rVV10 points that relax a cluster, in the DFT code, 3 runs (103 atoms): 13 to 16 s each on one H100.", "r²SCAN+rVV10 points that relax a cluster (first steps chosen on PET-MAD-S v1.6.0, corrected to them), in the DFT code (103 atoms): 39 s on one H100.", "r²SCAN+rVV10 points that relax a cluster, with the search for lower states (first steps chosen on PET-OMat-S v1.0.0, corrected to them), in the DFT code (103 atoms): 105 s on one H100.", "r²SCAN+rVV10 points that relax a cluster, with the search for lower states, in the DFT code, 3 runs (103 atoms): 29 to 107 s each on one H100.", "r²SCAN+rVV10 points that relax a cluster, with the search for lower states (first steps chosen on PET-MAD-S v1.6.0, corrected to them), in the DFT code (103 atoms): 85 s on one H100.", "PBEsol points that relax a cluster, with the search for lower states (first steps chosen on PET-OMat-S v1.0.0, corrected to them), in the DFT code (103 atoms): 52 s on one H100.", "rev-vdW-DF2 points that relax a cluster, with the search for lower states (first steps chosen on PET-OMat-S v1.0.0, corrected to them), in the DFT code (103 atoms): 52 s on one H100.", "HSE06+D3(BJ) single point of a cluster on its slab, with the search for lower states, in the DFT code (103 atoms): 90 s on one H100.", "r²SCAN+rVV10 single points of a cluster lifted off its slab, with the search for lower states, in the DFT code (4 atoms): 14 s on one H100."]}